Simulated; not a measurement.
{"formula": "BaI2F8", "space_group": "I-4", "property": "Bader charges", "method": {"name": "r²SCAN, with Bader's analysis of the density", "program": "our DFT code", "known_error": "In our tests on over 100 crystals, our DFT code's and VASP's mean charges of an element differed by 0.01 e in the median, and by about 0.3 e at most, in perchlorates, where our DFT code's match a calculation with all the electrons."}, "notes": ["A Bader charge is not an oxidation state: in a salt it's usually smaller, and in an alloy it also counts how the atoms share the space.", "Our own script averages the atoms' charges, and gives any maximum of the density on a bond between two like atoms of a non-metal or metalloid to those atoms.", "The values leave out spin–orbit coupling.", "The remaining notes are on the crystal's structure and ground state.", "The gap of a halide in r²SCAN is typically 25 to 35% too narrow, by our tests."], "structure": {"cell": {"a": 9.902, "c": 8.647}, "sites": [["Ba", "2a", 0, 0, 0], ["Ba", "2c", 0, 0.5, 0.25], ["I", "8g", 0.1542, 0.2236, 0.6336], ["F", "8g", 0.0153, 0.8423, 0.7401], ["F", "8g", 0.0454, 0.3562, 0.5041], ["F", "8g", 0.0846, 0.7577, 0.2243], ["F", "8g", 0.157, 0.2324, 0.0475]], "relaxed_in": "r²SCAN", "starting_structure": "a guess, made by putting other elements into another crystal's structure, and relaxing or resizing it with learned potentials"}, "values": {"mean_charges_e": {"Ba": 1.79, "I": 1.93, "F": -0.71}, "mean_basin_volumes_Å3": {"Ba": 24.1, "I": 26.0, "F": 16.1}}, "ground_state": {"method": "r²SCAN", "program": "our DFT code", "energy_above_hull_meV_per_atom": 44, "magnetic_order": "none"}, "notes_on_the_results": {"notes": ["The basins leave out 3% of the cell, where the density is under 0.001 electrons per bohr³."]}, "run_times": {"this_property": ["Our DFT code, r²SCAN single point with Bader charges (22 atoms, 96 k-points): 38 s on 4 vCPUs (Intel Xeon)."]}}